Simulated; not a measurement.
{"formula": "Ba2RhOF6", "space_group": "Cc", "property": "a calculation that gave no result", "of": {"calculation": "magnetocrystalline anisotropy", "settings": {"functional": "r2SCAN", "self-consistent": false}}, "method": {"name": "magnetocrystalline anisotropy, for the crystal as relaxed in r²SCAN", "program": "dft"}, "notes": ["The remaining notes are on the crystal's structure and ground state.", "r²SCAN can choose the wrong magnetic order, or give one to a crystal that really has none."], "caution": "The crystal's structure or ground state is in some doubt; see the notes after the results.", "structure": {"cell": {"a": 11.445, "b": 9.377, "c": 7.035, "beta": 125.48}, "sites": [["Ba", "4a", 0, 0.1208, 0], ["Ba", "4a", 0.2022, 0.3291, 0.6559], ["Rh", "4a", 0.3762, 0.003, 0.5402], ["O", "4a", 0.368, 0.0738, 0.783], ["F", "4a", 0.0026, 0.1479, 0.3754], ["F", "4a", 0.0635, 0.4082, 0.1753], ["F", "4a", 0.1863, 0.089, 0.8893], ["F", "4a", 0.2796, 0.185, 0.3779], ["F", "4a", 0.318, 0.4619, 0.0504], ["F", "4a", 0.4762, 0.1721, 0.2089]], "relaxed_in": "r²SCAN", "starting_structure": "a guess, made by putting other elements into another crystal's structure, and relaxing or resizing it with learned potentials"}, "ground_state": {"method": "r²SCAN", "program": "dft", "energy_above_hull_meV_per_atom": 3, "magnetic_order": "antiferromagnetic"}, "notes_on_the_results": {"notes": ["The anisotropy is not settled, since second variation couldn't be solved, and self-consistent runs alone aren't made for an order of so low a symmetry. The finest k-mesh has 45 points, with a smearing of 0.05 eV.", "The remaining notes are on the crystal's structure and ground state.", "In r²SCAN, a gap as narrow as this crystal's is often half the real one, or less."]}, "run_times": {"this_calculation": ["r²SCAN single point with force-theorem magnetic anisotropy, stopped by an error (20 atoms, 45 k-points, spin-polarised): 1.7 min on 16 vCPUs (AMD EPYC).", "r²SCAN single point (20 atoms, 45 k-points, spin-polarised): 19 s on 16 vCPUs (AMD EPYC).", "pymatgen, Ewald sums of magnetic dipoles: 1 s on 4 vCPUs (Intel Xeon).", "Together these used 33 vCPU-minutes."]}}